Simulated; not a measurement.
{"material": "P6₃/mmc Tc(10-10) on R-3m KNdS₂(10-14)", "family": "metals on semiconductors and insulators", "design": {"substrate": "KNdS2", "film": "Tc", "fit": 1}, "method": "One abrupt interface between two stoichiometric slabs in vacuum, at 0 K, with the film strained to the substrate. Indices are on the axes of each space group's standard setting. Each crystal was relaxed beforehand in r²SCAN+rVV10 in VASP. The learned potential PET-MAD ranked its faces and endings, and with D3 chose the arrangement, and but for magnetic metals and some other magnets set the film's thinning and inner displacements and each slab's far face, which DFT holds as they are. r²SCAN+rVV10 in our DFT code (PAW, 480 eV, dipole correction) relaxed up to 6 Å on each side of the interface, and the same atoms of each slab alone, for up to three pairs of endings. The values are those of the pair with the highest work of separation less the cost of its two cuts, which is the potential's less what the bare slabs gain in DFT. Band edges are those of the unstrained bulk crystals in HSE06, plus any spin–orbit shift from r²SCAN in VASP, lined up by the atoms' potentials in each slab's middle, and followed to the interface along any field there.", "check_against_measurements": {"summary": "The barriers were compared with published measurements on 249 pairs, whatever face was measured and with a pair's two barriers related by its measured gap, and were 0.45 eV off for electrons and 0.53 for holes (root mean square), with the largest misses on wide gaps. Their differences between two substrates under one metal beat predicting none, though for electrons only narrowly without the gaps of over 5 eV, but those between two metals on one substrate didn't: they were 0.44 eV off against 0.38, though 70% of those measured at 0.2 eV or more had the right sign. The works were compared with those of 62 pairs, mostly from liquid drops on ceramics or glass and then raised by 28% (the median by which the solid metals' calculated surface energies exceed their liquids' measured surface tensions), and were 0.76 J/m² too high on average, most of all on nitrides, SiC and diamond, and their differences were worse than predicting none (1.04 against 0.54 J/m²). The dipole is unchecked. Where two metals' barriers were calculated to differ by 0.65 eV or more, the measured difference was typically a third of that, so a ranking of metals is the calculation's, and may not hold in real contacts. The 25 electron barriers that were calculated at 0.6 eV or less, with 1.5 eV or more for holes, were 0.5 eV too low on average. About a fifth of the library was added after this comparison: most of its magnets, ordered alloys and semimetals, every crystal of over 24 atoms, and those with Pr, Nd or a noble gas. Eleven electron barriers with those metals, seven of them Cr's, were then 0.77 eV off, or 0.43 without Cr on BN, which was 2.2 eV too low. Three more were stopped unfinished.", "properties": {"electron barrier": {"bar": "missed, with an error in a change of substrate of 0.63 eV, against a bar of 0.40 and 1.31 for predicting no change", "least_change_taken_as_resolved": "0.65 eV"}, "hole barrier": {"bar": "missed, with an error in a change of substrate of 0.80 eV, against a bar of 0.40 and 1.71 for predicting no change", "least_change_taken_as_resolved": "0.8 eV"}}, "failed": {"a barrier's change between two metals on one substrate": "an error of 0.44 eV, against a bar of 0.40 and 0.38 for predicting no change", "work of separation": "an error in a change of 1.04 J/m², against a bar of 0.45 and 0.54 for predicting no change"}}, "known_limit": "Against measurements of liquid metals on crystals with a gap, this method's works of separation did worse than predicting no change. They are those of ideal, clean faces, and can be many times the measured ones, above all on diamond, SiC and nitrides.", "warnings": ["The 4f electrons of Nd are held in the core, as for a trivalent atom, by pslibrary's PAW files with an added f projector that was set by agreement with VASP.", "In real KNdS₂, 4f levels can lie inside this gap, which may then be narrower, and neither code has them.", "Nothing tests how far the two crystals would react in time, or whether this interface could be grown. Other faces, endings or oxygen contents can give very different values."], "substrate": {"formula": "KNdS2", "space_group": "R-3m", "lattice_lengths_A": [4.172, 4.172, 21.868], "face": "(10-14)", "cells_in_the_ending": 1, "outer_planes_before_relaxing": "KNdS, S at 0.3 Å", "on_the_relaxed_bare_face": "each element's outermost atom lies at a depth of 0.0 Å for S, 0.0 Å for K and 0.3 Å for Nd", "hse06_gap_eV": 3.07, "r2scan_rvv10_gap_without_spin_orbit_coupling_eV": 2.53, "spin_orbit_coupling_included": true, "bare_ionisation_energy_eV": 5.39, "bare_electron_affinity_eV": 2.31}, "film": {"formula": "Tc", "space_group": "P6_3/mmc", "lattice_lengths_A": [2.733, 2.733, 4.377], "face": "(10-10)", "cells_in_the_ending": 1, "outer_planes_before_relaxing": "Tc, Tc at 0.8 Å, Tc at 2.4 Å", "note": "The lattice lengths are the unstrained crystal's, and the bare levels the strained film's.", "bare_work_function_eV": 4.66}, "fit": "6 cells of Tc(10-10) on 2 of KNdS₂(10-14), with [1-210] along [1-210], in 72.9 Å² and 108 atoms; the film is strained by +1.8% and −0.2% in the plane and −0.7% along its normal", "values": {"electron_barrier_eV": 0.61, "hole_barrier_eV": 2.46, "work_of_separation_J_per_m2": 1.86, "shortest_distance_across_A": 2.38, "interface_dipole_eV": 1.74}, "standard_errors": {}, "definitions": {"electron_barrier_eV": "The substrate's conduction edge less the Fermi level.", "hole_barrier_eV": "The Fermi level less the substrate's valence edge.", "work_of_separation_J_per_m2": "The energy to part the interface into two relaxed slabs, with the film still strained.", "shortest_distance_across_A": "The shortest distance between an atom of the substrate and one of the film.", "interface_dipole_eV": "How far joining raises the film's levels against the substrate's, from where a common vacuum level puts them."}, "search": ["the learned potential PET-MAD, with D3's dispersion, relaxed 32 placings, and has a work of separation of 1.97 J/m² for this one", "KNdS₂ ends, before relaxing and in one cell of its face, in KNdS, S at 0.3 Å", "Tc ends, before relaxing and in one cell of its face, in Tc, Tc at 0.8 Å, Tc at 2.4 Å", "the potential has no spin, and was given La in place of Nd"], "other_endings": [], "bonding": "shortest distance across 2.38 Å (Tc–S, the film's atom first); contacts within 1.17 times their covalent radii and 0.7 Å of both atoms' shortest: Tc–S 8.2 per nm² at 2.38–2.59 Å, Tc–Nd 8.2 per nm² at 3.16–3.76 Å, Tc–K 5.5 per nm² at 3.40–4.02 Å", "structure": {"cell_A": [[8.344, 0.0, 0.0], [0.0, 8.737, 0.0], [0.0, 0.0, 40.96]], "symbols": "S K Nd S S K Nd S S K Nd S S K Nd S S K Nd S S K Nd S S K Nd S S K Nd S S K Nd S S K Nd S S K Nd S S K Nd S Tc Tc Tc Tc Tc Tc Tc Tc Tc Tc Tc Tc Tc Tc Tc Tc Tc Tc Tc Tc Tc Tc Tc Tc Tc Tc Tc Tc Tc Tc Tc Tc Tc Tc Tc Tc Tc Tc Tc Tc Tc Tc Tc Tc Tc Tc Tc Tc Tc Tc Tc Tc Tc Tc Tc Tc Tc Tc Tc Tc", "substrate_atoms": 48, "positions_from_the_learned_potential_A": [[0.0, 1.05, 6.6], [2.09, 7.38, 6.66], [2.09, 2.89, 6.86], [0.0, 4.92, 6.9], [2.09, 3.07, 9.67], [8.34, 0.68, 9.78], [8.34, 5.09, 9.77], [2.08, 7.04, 9.93], [0.0, 5.18, 12.7], [2.09, 2.76, 12.86], [2.09, 7.13, 12.86], [0.0, 0.34, 13.02], [2.09, 7.17, 15.72], [0.0, 4.75, 15.88], [0.0, 0.38, 15.88], [2.09, 2.33, 16.03], [8.33, 0.47, 18.78], [2.09, 6.79, 18.84], [2.09, 2.45, 18.94], [8.32, 4.41, 19.12], [2.09, 2.45, 21.81], [0.03, 0.11, 21.83], [0.06, 4.53, 22.07], [2.09, 6.54, 21.87], [4.17, 1.05, 6.6], [6.26, 7.38, 6.66], [6.26, 2.89, 6.86], [4.17, 4.92, 6.9], [6.26, 3.07, 9.67], [4.17, 0.68, 9.78], [4.17, 5.09, 9.77], [6.25, 7.04, 9.93], [4.17, 5.18, 12.7], [6.26, 2.76, 12.86], [6.26, 7.13, 12.86], [4.17, 0.34, 13.02], [6.26, 7.17, 15.72], [4.17, 4.75, 15.88], [4.17, 0.38, 15.88], [6.26, 2.33, 16.03], [4.19, 0.47, 18.78], [6.26, 6.81, 18.96], [6.26, 2.44, 18.96], [4.2, 4.4, 19.12], [6.27, 2.47, 22.19], [4.15, 0.11, 21.83], [4.13, 4.53, 22.07], [6.26, 6.53, 22.29], [0.7, 4.52, 34.36], [7.66, 6.7, 33.72], [7.66, 4.52, 32.16], [6.27, 6.7, 31.39], [0.7, 4.52, 29.77], [7.65, 6.7, 29.03], [7.66, 4.52, 27.42], [6.26, 6.68, 26.63], [0.72, 4.52, 25.14], [7.61, 6.74, 24.41], [0.7, 0.15, 34.36], [7.66, 2.33, 33.72], [7.66, 0.15, 32.16], [6.27, 2.33, 31.39], [0.7, 0.15, 29.77], [7.66, 2.33, 29.03], [7.66, 0.15, 27.4], [6.26, 2.35, 26.62], [0.72, 0.14, 25.13], [7.61, 2.3, 24.37], [3.48, 4.52, 34.36], [2.1, 6.7, 33.72], [2.09, 4.52, 32.16], [0.7, 6.7, 31.39], [3.49, 4.52, 29.77], [2.09, 6.7, 29.04], [2.09, 4.51, 27.43], [0.72, 6.7, 26.66], [3.48, 4.52, 25.14], [2.09, 6.67, 24.26], [3.48, 0.15, 34.36], [2.1, 2.33, 33.72], [2.09, 0.15, 32.16], [0.7, 2.33, 31.39], [3.49, 0.15, 29.77], [2.09, 2.33, 29.04], [2.09, 0.16, 27.41], [0.72, 2.33, 26.62], [3.47, 0.14, 25.13], [2.1, 2.36, 24.24], [6.27, 4.52, 34.36], [4.88, 6.7, 33.72], [4.88, 4.52, 32.16], [3.49, 6.7, 31.39], [6.27, 4.52, 29.77], [4.88, 6.7, 29.03], [4.87, 4.52, 27.42], [3.46, 6.7, 26.65], [6.27, 4.5, 25.13], [4.92, 6.74, 24.41], [6.27, 0.15, 34.36], [4.88, 2.33, 33.72], [4.88, 0.15, 32.16], [3.49, 2.33, 31.39], [6.27, 0.15, 29.77], [4.88, 2.33, 29.03], [4.86, 0.15, 27.41], [3.46, 2.33, 26.63], [6.27, 0.16, 25.13], [4.92, 2.3, 24.37]], "relaxed_positions_A": [[0.0, 1.05, 6.6], [2.09, 7.38, 6.66], [2.09, 2.89, 6.86], [0.0, 4.92, 6.9], [2.09, 3.07, 9.67], [8.34, 0.68, 9.78], [8.34, 5.09, 9.77], [2.08, 7.04, 9.93], [0.0, 5.18, 12.7], [2.09, 2.76, 12.86], [2.09, 7.13, 12.86], [0.0, 0.34, 13.02], [2.09, 7.17, 15.72], [0.0, 4.75, 15.88], [0.0, 0.38, 15.88], [2.09, 2.33, 16.03], [8.34, 0.47, 18.71], [2.09, 6.75, 18.8], [2.09, 2.44, 18.9], [8.32, 4.34, 19.08], [2.09, 2.42, 21.74], [0.05, 0.05, 21.71], [0.06, 4.45, 22.0], [2.09, 6.44, 21.82], [4.17, 1.05, 6.6], [6.26, 7.38, 6.66], [6.26, 2.89, 6.86], [4.17, 4.92, 6.9], [6.26, 3.07, 9.67], [4.17, 0.68, 9.78], [4.17, 5.09, 9.77], [6.25, 7.04, 9.93], [4.17, 5.18, 12.7], [6.26, 2.76, 12.86], [6.26, 7.13, 12.86], [4.17, 0.34, 13.02], [6.26, 7.17, 15.72], [4.17, 4.75, 15.88], [4.17, 0.38, 15.88], [6.26, 2.33, 16.03], [4.18, 0.47, 18.71], [6.26, 6.76, 18.93], [6.26, 2.41, 18.9], [4.2, 4.34, 19.08], [6.26, 2.42, 22.07], [4.13, 0.05, 21.71], [4.12, 4.45, 22.0], [6.26, 6.42, 22.22], [0.7, 4.47, 34.27], [7.66, 6.65, 33.64], [7.65, 4.47, 32.08], [6.26, 6.65, 31.3], [0.7, 4.47, 29.68], [7.66, 6.66, 28.95], [7.65, 4.47, 27.36], [6.26, 6.63, 26.55], [0.7, 4.48, 25.09], [7.61, 6.71, 24.3], [0.7, 0.1, 34.27], [7.66, 2.28, 33.64], [7.65, 0.1, 32.08], [6.26, 2.28, 31.3], [0.7, 0.1, 29.68], [7.66, 2.28, 28.94], [7.67, 0.1, 27.35], [6.26, 2.32, 26.55], [0.7, 0.08, 25.05], [7.61, 2.23, 24.27], [3.48, 4.47, 34.27], [2.1, 6.65, 33.64], [2.09, 4.47, 32.08], [0.7, 6.65, 31.3], [3.48, 4.47, 29.68], [2.09, 6.66, 28.96], [2.09, 4.47, 27.36], [0.72, 6.67, 26.61], [3.48, 4.48, 25.09], [2.09, 6.51, 24.19], [3.48, 0.1, 34.27], [2.1, 2.28, 33.64], [2.09, 0.1, 32.08], [0.7, 2.28, 31.3], [3.48, 0.1, 29.68], [2.09, 2.29, 28.95], [2.09, 0.12, 27.35], [0.72, 2.28, 26.57], [3.49, 0.08, 25.05], [2.09, 2.42, 24.18], [6.26, 4.47, 34.27], [4.88, 6.65, 33.64], [4.87, 4.47, 32.08], [3.48, 6.65, 31.3], [6.26, 4.47, 29.68], [4.86, 6.66, 28.95], [4.88, 4.47, 27.36], [3.46, 6.67, 26.61], [6.27, 4.46, 25.08], [4.92, 6.71, 24.3], [6.26, 0.1, 34.27], [4.88, 2.28, 33.64], [4.87, 0.1, 32.08], [3.48, 2.28, 31.3], [6.26, 0.1, 29.68], [4.87, 2.28, 28.94], [4.86, 0.1, 27.35], [3.47, 2.28, 26.57], [6.27, 0.11, 25.12], [4.92, 2.24, 24.27]], "largest_force_eV_per_A": 0.068}, "run_times": ["structure search with the learned potential PET-MAD and D3 (108 atoms): 161 s on 16 vCPUs (AMD EPYC).", "r²SCAN+rVV10 potentials and edges of a bulk crystal in our DFT code (4 atoms): 8 s on 16 vCPUs (Intel Xeon).", "HSE06 band edges of a bulk crystal in our DFT code (4 atoms): 13 s on 16 vCPUs (AMD EPYC).", "r²SCAN+rVV10 relaxation of a slab in our DFT code, 3 runs (48 to 108 atoms): 57 to 327 s each on 16 vCPUs (AMD EPYC, Intel Xeon).", "r²SCAN+rVV10 single point of a slab in our DFT code, 3 runs (48 to 108 atoms): 62 to 271 s each on 16 vCPUs (Intel Xeon)."]}